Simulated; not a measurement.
{"series": "Ordered monolayers: R = 1H,1H,2H,2H-perfluorodecyl; bare AlN(10-10); 3.24 molecules per nm²", "what_changes": "the head", "about": "These values are gathered from the members' own records, and the series may have further members that aren't given here. A pair of members is compared in the methods that have both. The methods disagree on it if two put it in opposite orders, each by more than any stated margin, and it's otherwise too close to tell if one is within that margin. Signs are counted likewise. A percentage is null where the mean size is within the margin. Agreement between methods doesn't show that they're right.", "quantities": [{"quantity": "the energy of the equation, per molecule, in eV", "methods_and_checks": ["Plane-wave PAW DFT in VASP 6.6.1, at 0 K with no vibrations. rev-vdW-DF2 relaxed the structures, and r²SCAN+rVV10, optB88-vdW and BEEF-vdW are single points on those. These calculations missed our marks against measured monolayers, as their changes of work function are off by 69 to 87%, mostly too negative, and their energies are unchecked. A second, harder search of 55 random layers found a packing over 0.1 eV lower for 3 of them, by up to 0.3 eV (16%). It moved their changes of work function, which depend strongly on the packing, by about 0.14 eV (12%) on average, and by up to 1.6 eV."], "members": [{"member": "R–NH₂ → RNH₂*", "note": "Protons moved as it relaxed. In each cell the molecules have given 1 to the face, where by the equation they give none. The values are of the relaxed structure.", "rev-vdW-DF2": -3.25, "r²SCAN+rVV10": -3.55, "optB88-vdW": -3.8, "BEEF-vdW": -3.19}, {"member": "R–OH → RO* + H*", "rev-vdW-DF2": -3.78, "r²SCAN+rVV10": -4.16, "optB88-vdW": -4.38, "BEEF-vdW": -3.88}, {"member": "R–PO(OH)₂ → RPO₃H* + H*", "note": "Protons moved as it relaxed. In each cell the molecules have given 2 to the face, where by the equation they give 1. The values are of the relaxed structure.", "rev-vdW-DF2": -7.26, "r²SCAN+rVV10": -7.82, "optB88-vdW": -7.95, "BEEF-vdW": -7.23}, {"member": "R–SH → RS* + H*", "rev-vdW-DF2": -3.76, "r²SCAN+rVV10": -4.08, "optB88-vdW": -4.3, "BEEF-vdW": -3.76}, {"member": "R–SO₃H → RSO₃* + H*", "rev-vdW-DF2": -5.6, "r²SCAN+rVV10": -6.08, "optB88-vdW": -6.26, "BEEF-vdW": -5.65}], "agreement": {"margin": 0.1, "all methods": {"on_each_member's_sign": {"agree": 5, "disagree": 0}, "on_each_pair's_order": {"agree": 9, "disagree": 0, "too_close_to_tell": 1}}, "r²SCAN+rVV10 against rev-vdW-DF2": {"on_each_member's_sign": {"agree": 5, "disagree": 0}, "on_each_pair's_order": {"agree": 9, "disagree": 0, "too_close_to_tell": 1}, "mean_difference": -0.408, "mean_absolute_difference_as_percent_of_the_mean_size": 8.6, "mean_absolute_difference_in_changes_between_members_as_percent_of_their_mean_size": 6.9}, "optB88-vdW against rev-vdW-DF2": {"on_each_member's_sign": {"agree": 5, "disagree": 0}, "on_each_pair's_order": {"agree": 9, "disagree": 0, "too_close_to_tell": 1}, "mean_difference": -0.608, "mean_absolute_difference_as_percent_of_the_mean_size": 12.9, "mean_absolute_difference_in_changes_between_members_as_percent_of_their_mean_size": 4.2}, "BEEF-vdW against rev-vdW-DF2": {"on_each_member's_sign": {"agree": 5, "disagree": 0}, "on_each_pair's_order": {"agree": 9, "disagree": 0, "too_close_to_tell": 1}, "mean_difference": -0.012, "mean_absolute_difference_as_percent_of_the_mean_size": 1.0, "mean_absolute_difference_in_changes_between_members_as_percent_of_their_mean_size": 4.1}}}, {"quantity": "the change of work function, in eV", "methods_and_checks": ["Plane-wave PAW DFT in VASP 6.6.1, at 0 K with no vibrations. rev-vdW-DF2 relaxed the structures, and r²SCAN+rVV10, optB88-vdW and BEEF-vdW are single points on those. These calculations missed our marks against measured monolayers, as their changes of work function are off by 69 to 87%, mostly too negative, and their energies are unchecked. A second, harder search of 55 random layers found a packing over 0.1 eV lower for 3 of them, by up to 0.3 eV (16%). It moved their changes of work function, which depend strongly on the packing, by about 0.14 eV (12%) on average, and by up to 1.6 eV."], "members": [{"member": "R–NH₂ → RNH₂*", "note": "Protons moved as it relaxed. In each cell the molecules have given 1 to the face, where by the equation they give none. The values are of the relaxed structure.", "rev-vdW-DF2": 0.21, "r²SCAN+rVV10": 0.26, "optB88-vdW": 0.22, "BEEF-vdW": 0.33}, {"member": "R–OH → RO* + H*", "rev-vdW-DF2": 1.69, "r²SCAN+rVV10": 1.77, "optB88-vdW": 1.71, "BEEF-vdW": 1.83}, {"member": "R–PO(OH)₂ → RPO₃H* + H*", "note": "Protons moved as it relaxed. In each cell the molecules have given 2 to the face, where by the equation they give 1. The values are of the relaxed structure.", "rev-vdW-DF2": 2.64, "r²SCAN+rVV10": 2.78, "optB88-vdW": 2.67, "BEEF-vdW": 2.86}, {"member": "R–SH → RS* + H*", "rev-vdW-DF2": 0.64, "r²SCAN+rVV10": 0.68, "optB88-vdW": 0.66, "BEEF-vdW": 0.75}, {"member": "R–SO₃H → RSO₃* + H*", "rev-vdW-DF2": 0.05, "r²SCAN+rVV10": 0.09, "optB88-vdW": 0.05, "BEEF-vdW": 0.16}], "agreement": {"margin": 0.3, "all methods": {"on_each_member's_sign": {"agree": 3, "disagree": 0, "too_close_to_tell": 2}, "on_each_pair's_order": {"agree": 9, "disagree": 0, "too_close_to_tell": 1}}, "r²SCAN+rVV10 against rev-vdW-DF2": {"on_each_member's_sign": {"agree": 3, "disagree": 0, "too_close_to_tell": 2}, "on_each_pair's_order": {"agree": 9, "disagree": 0, "too_close_to_tell": 1}, "mean_difference": 0.07, "mean_absolute_difference_as_percent_of_the_mean_size": 6.7, "mean_absolute_difference_in_changes_between_members_as_percent_of_their_mean_size": 3.6}, "optB88-vdW against rev-vdW-DF2": {"on_each_member's_sign": {"agree": 3, "disagree": 0, "too_close_to_tell": 2}, "on_each_pair's_order": {"agree": 9, "disagree": 0, "too_close_to_tell": 1}, "mean_difference": 0.016, "mean_absolute_difference_as_percent_of_the_mean_size": 1.5, "mean_absolute_difference_in_changes_between_members_as_percent_of_their_mean_size": 1.1}, "BEEF-vdW against rev-vdW-DF2": {"on_each_member's_sign": {"agree": 3, "disagree": 0, "too_close_to_tell": 2}, "on_each_pair's_order": {"agree": 9, "disagree": 0, "too_close_to_tell": 1}, "mean_difference": 0.14, "mean_absolute_difference_as_percent_of_the_mean_size": 13.4, "mean_absolute_difference_in_changes_between_members_as_percent_of_their_mean_size": 3.8}}}]}